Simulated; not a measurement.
{"formula": "Ac2Al2Ge", "space_group": "Cmcm", "property": "magnetic ground state among collinear orders", "method": {"name": "r²SCAN", "program": "dft", "known_error": "On metals with no moment on V to Ni or in an f shell in our tests, it told rightly whether a magnet has a net moment or is an antiferromagnet in 4 of 7, gave moments to 7 of 18 that have no magnetic order, and made weak magnets' moments several times too large."}, "notes": ["The moments are spins alone, and a site's is that within a sphere whose radius is about 0.4 of its atom's shortest bond.", "A label such as Ac2 counts that element's sites, in the structure's order.", "The values with spin–orbit coupling rest on a further run, with no atom moved and the spins started along c. All the others leave it out.", "r²SCAN can give a metal moments that are too large, or that the real one lacks, and can choose the wrong order."], "caution": "Some of these results are doubtful; see the notes after them.", "structure": {"cell": {"a": 4.311, "b": 27.795, "c": 4.744}, "sites": [["Ac", "4c", 0, 0.0735, 0.25], ["Ac", "4c", 0, 0.7041, 0.25], ["Al", "4c", 0, 0.3825, 0.25], ["Al", "4c", 0, 0.4769, 0.25], ["Ge", "4c", 0, 0.8291, 0.25]], "relaxed_in": "r²SCAN", "starting_structure": "a guess, made by putting other elements into another crystal's structure, and relaxing or resizing it with learned potentials"}, "values": {"magnetic_order": "antiferromagnetic", "kind_of_order_is_decided_in_this_method": false, "net_moment_μB_per_formula_unit": 0.0, "site_moments_μB": {"Ac2": [0.15, -0.15]}, "with_spin_orbit": {"sizes_of_spin_moments_μB": {"Ac": {"from": 0.0, "to": 0.15}}}, "without_it_on_the_same_k_points": {"sizes_of_spin_moments_μB": {"Ac": {"from": 0.0, "to": 0.15}}}, "list_of_orders": [{"order": "parallel spins", "energy_meV_per_magnetic_atom": 0}, {"order": "the ground state's order (spins opposed in all of the Ac2–Ac2 pairs at 11.59 Å)", "energy_meV_per_magnetic_atom": 0.3}, {"order": "no moments", "energy_meV_per_magnetic_atom": 52}]}, "ground_state": {"method": "r²SCAN", "program": "dft", "energy_above_hull_meV_per_atom": 17}, "notes_on_the_results": {"notes": ["By their coarse meshes of k-points, the list's energies can be several meV off.", "The magnetic order is undecided, since the lowest states are too close to rank with confidence. One of them has a net moment of 0.5 μB per formula unit, and the values are for another. Spins are parallel out to 11.33 Å, and opposed in all of the Ac2–Ac2 pairs at 11.59 Å and in none at 12.32 Å. The spins form (010) layers 2.5 to 11.3 Å apart, two up and two down.", "This is the lowest state found from ten collinear starts. The list's distances and energies, per magnetic atom, are from rougher runs with fewer k-points, on the structure relaxed from parallel spins. With the full k-points, and relaxed only where that promised a gain, this state lies 0.8 meV per magnetic atom below parallel spins. Relaxing this order promised next to no gain, so its structure is the one to which the parallel start relaxed. The atoms that count as magnetic here are half of the Ac."]}}